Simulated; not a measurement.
{"subject": "Segregation of N to the Σ5 (001) twist boundary of Cu (fcc)", "series": ["Guests at the Σ5 (001) twist boundary of Cu (fcc), in which the guest changes", "N at the grain boundaries of Cu (fcc), in which the boundary changes", "N at the Σ5 (001) twist boundary of fcc metals, in which the host changes"], "method": "Plane-wave PAW r²SCAN, at a cutoff of 510 eV, with no spin–orbit coupling, zero-point energy or entropy. The periodic cell has 150 sites and one guest for every 0.64 nm² of the boundary, 8.0 Å from its images. Its size is fixed, and its second boundary, whose atoms are held, is 14.6 Å away. The learned potential PET-MAD proposed forms at the boundary from 88 starts. r²SCAN relaxed 12 of those forms, mostly the likeliest to be lowest. The perfect crystal, in a cell of 108 sites, was searched likewise. The starts had the guest both on sites and in holes, and an atom that it replaces goes to the perfect crystal. The boundary has more symmetry than the whole cell, so some of the forms that were relaxed may be near copies. Only the lowest of any that match is listed. A guest beside a vacancy wasn't tried, and a large one may lie lower there. Relaxations ran to 0.015 eV/Å, looser than the program's default, on 6 k-points with a Gaussian smearing of 0.25 eV. Each energy is a single point on 33 k-points, at a smearing of 0.15 eV, with a search for lower electronic states, extrapolated to no smearing. In those the program solves a few k-points and interpolates to the rest, which isn't its default, and the search's trials take a coarser mesh. The other cells' meshes are about as dense. The other methods are such single points on r²SCAN's lowest structures, scaled to their own volume of Cu: PBEsol (480 eV, lengths × 0.9964) and RPBE (480 eV, lengths × 1.0269). Neighbours are an element's atoms up to 1.25 times as far as its nearest. A segregation energy is a form's energy less that of the guest's lowest form in the perfect crystal, so a negative one means that the boundary binds it. Whether the guest would dissolve or precipitate isn't tested.", "known_errors": "In our tests on 14 cases in metals, twice the area moved the lowest segregation energy by 0.04 eV on average (6% of the mean size, and at most 0.20 eV), and the change in the work of separation by 0.05 eV on average (5% of the mean size, and at most 0.39 eV). Harder searches on other potentials found a form over 0.05 eV lower, in the bulk or at the boundary, in none of 40 random cases, and on the faces in 1 of 40.", "lab_check": "This sort missed its lab check, of segregation energies in metals. Differences between guests' enthalpies in one metal were off by 0.43 eV, or 139% of their measured size. The median of three of our higher-energy boundaries stood for a polycrystal. Ours is the lowest site's energy at 0 K, while a measurement is made hot, and averages over many sites.", "clean_boundary": {"method": "r²SCAN", "crystal": "fcc", "sigma": 5, "disorientation_deg": 36.87, "energy_J_m2": 0.824, "excess_volume_A": 0.3, "work_of_separation_J_m2": 2.66, "roomiest_hole_radius_A": 1.87, "roomiest_hole_radius_in_the_bulk_A": 1.79, "repeat_in_coincidence_cells": 1, "found_by": "A search of 11,328 trials on interatomic potentials, ranked by the learned PET-MAD, varied the grains' slide, the boundary's number of atoms and its repeat, at the crystal's composition. r²SCAN relaxed the lowest candidates, and this is the lowest of those that ended soundly, or the simplest that ties with it. Another form lies within 3% of its energy."}, "in_the_perfect_crystal": [{"form": "interstitial", "r²SCAN": {"nearest_site_of_the_clean_cell_A": 1.79, "guest_to_neighbours_A": {"Cu": [1.91, 1.91, 1.91, 1.91, 1.91, 1.91]}, "guest_Voronoi_volume_A3": 7.0, "largest_move_of_the_host_A": 0.13, "guest_Bader_charge_e": -1.26}}, {"form": "off its site, with one Cu site left empty 1.6 Å away", "r²SCAN": {"site_without_the_guest": {"neighbours": "12 Cu at a mean 2.53 Å", "Voronoi_volume_A3": 11.4}, "guest_off_that_site_A": 1.63, "guest_to_neighbours_A": {"Cu": [1.88, 1.89, 1.89, 1.89, 1.98]}, "guest_Voronoi_volume_A3": 9.6, "largest_move_of_the_host_A": 0.1, "guest_Bader_charge_e": -1.16, "above_the_lowest_eV": 0.8}}], "at_the_boundary": [{"form": "interstitial, 0.3 Å from the plane", "r²SCAN": {"nearest_site_of_the_clean_cell_A": 1.82, "guest_to_neighbours_A": {"Cu": [1.97, 1.97, 1.99, 2.01, 2.04, 2.05]}, "guest_Voronoi_volume_A3": 8.1, "largest_move_of_the_host_A": 0.17, "guest_Bader_charge_e": -1.22, "segregation_energy_eV": -0.64}}, {"form": "interstitial, 2.1 Å from the plane", "r²SCAN": {"nearest_site_of_the_clean_cell_A": 1.03, "guest_to_neighbours_A": {"Cu": [1.95, 1.96, 1.98, 1.99, 2.04, 2.05]}, "guest_Voronoi_volume_A3": 8.1, "largest_move_of_the_host_A": 1.24, "guest_Bader_charge_e": -1.21, "segregation_energy_eV": -0.62}}], "lowest_form": {"segregation_energy_eV": {"r²SCAN": -0.64, "PBEsol": -0.65, "RPBE": -0.47}, "agreement": "The methods agree on the sign. In r²SCAN, PBEsol and RPBE the boundary binds the guest. They span 0.18 eV, or 28% of the largest."}, "cohesion": {"method": "The cell is parted at the weakest cut that was found for the clean boundary (others may be as weak) by 13 Å of vacuum, with a dipole correction, and relaxed. The change in the work of separation is the guest's energy on the faces less that in its lowest form at the boundary (Rice and Wang's measure), so a positive one strengthens it and a negative one embrittles it. This is ideal brittle parting, with no plasticity, and it matters only as far as the guest gathers there. r²SCAN relaxed 1 of the potential's forms on the faces.", "lab_check": "This sort passed its lab check, of the sign of a guest's effect on cohesion in metals. Most of those measurements are loose, and the size of the change is unchecked.", "with_the_guest_in_its_lowest_form_on_or_just_under_either_face": {"form": "added, 0.5 Å beyond the outermost plane of a face", "r²SCAN": {"guest_to_neighbours_A": {"Cu": [1.9, 1.9, 1.9, 1.9, 2.18]}, "largest_move_of_the_host_A": 0.14, "guest_Bader_charge_e": -1.19, "change_in_work_function_eV": 0.15, "segregation_energy_eV": -1.63}, "change_in_work_of_separation_eV_per_guest": {"r²SCAN": -0.99, "PBEsol": -1.0, "RPBE": -0.94}, "at_this_coverage": {"r²SCAN": {"J_m2": -0.25, "percent_of_the_clean_work": -9.3}}, "agreement": "The methods agree on the sign. In r²SCAN, PBEsol and RPBE it lowers the work of separation of the boundary. They span 0.06 eV, or 6% of the largest."}, "with_the_guest_left_where_that_cut_finds_it": "the same form"}, "structure": {"about": "The lowest form at the boundary, relaxed in r²SCAN, in Å, from the guest outwards. The boundary is normal to z.", "cell": [[5.654, 5.654, 0.0], [-5.654, 5.654, 0.0], [-2.822, -0.526, 27.417]], "atoms": "N 0.00 0.00 0.00; Cu 0.12 1.26 1.51; Cu -1.76 0.65 -0.62; Cu 1.76 -0.54 -0.75; Cu -0.49 -1.79 -0.75; Cu -1.08 -0.96 1.44; Cu 0.66 1.78 -0.79; Cu 0.04 0.05 -2.56; Cu 2.44 0.18 1.44; Cu 1.28 -2.23 1.23; Cu 0.69 -0.47 3.19; Cu -2.09 2.38 1.42; Cu -2.20 -1.08 -2.52; Cu -1.09 2.30 -2.54; Cu 1.20 -2.22 -2.57; Cu -3.32 0.21 1.39; Cu 2.35 1.17 -2.52; Cu -1.61 0.70 3.22; Cu 1.23 3.52 1.20; Cu -2.81 -2.75 -0.78; Cu 2.87 -2.72 -0.78; Cu -0.50 3.95 -0.75; Cu 0.74 -3.93 -0.75; Cu -3.97 -0.57 -0.76; Cu 1.81 1.86 3.18; Cu -2.09 -3.26 1.41; Cu 4.06 0.64 -0.53; Cu -0.44 -2.68 3.16; Cu -3.32 1.16 -2.53; Cu -1.06 -3.38 -2.50; Cu -0.43 2.97 3.18; Cu 3.47 -1.05 -2.50; Cu 1.18 3.43 -2.56; Cu -2.74 -1.56 3.14; Cu 2.91 -1.59 3.16; Cu -0.51 -1.65 -4.32; Cu -1.63 0.61 -4.33; Cu 0.04 -4.46 1.43; Cu 1.77 -0.51 -4.31; Cu 0.63 1.74 -4.32; Cu -1.07 4.66 1.42; Cu 0.11 1.26 4.96; Cu -1.04 -1.01 4.96; Cu 4.06 0.69 3.23; Cu -3.87 1.84 3.17; Cu 2.36 0.12 4.97; Cu 1.23 -2.14 4.97; Cu -3.90 -0.52 -4.32; Cu 0.63 -3.92 -4.32; Cu 2.90 -2.77 -4.32; Cu -4.98 -0.46 3.16; Cu -0.51 4.01 -4.32; Cu -2.16 2.39 4.96; Cu 2.90 2.87 -4.31; Cu 4.03 0.62 -4.33; Cu -3.30 0.12 4.96; Cu 0.07 0.05 -6.11; Cu 1.24 3.52 4.97; Cu 5.70 0.05 -2.52; Cu -2.16 -3.26 4.97; Cu -2.20 -1.08 -6.11; Cu 1.20 -2.21 -6.10; Cu -1.06 2.32 -6.10; Cu 0.10 -4.40 4.96; Cu 2.33 1.19 -6.11; Cu 0.66 -0.44 6.74; Cu -1.03 4.64 4.96; Cu -1.60 0.68 6.73; Cu -1.06 -3.34 -6.11; Cu -3.32 1.18 -6.10; Cu 3.46 -1.07 -6.11; Cu 1.20 3.44 -6.10; Cu 1.80 1.81 6.75; Cu -0.47 -2.71 6.75; Cu -0.46 2.94 6.74; Cu -2.73 -1.58 6.75; Cu 2.93 -1.58 6.75; Cu 4.05 0.68 6.74; Cu -3.86 1.81 6.76; Cu -0.49 -1.64 -7.89; Cu -1.62 0.63 -7.89; Cu 0.64 1.75 -7.89; Cu 1.77 -0.51 -7.90; Cu 5.72 0.05 -6.11; Cu -4.99 -0.44 6.75; Cu 0.09 1.24 8.53; Cu -1.04 -1.02 8.52; Cu -3.88 -0.51 -7.90; Cu 0.64 -3.90 -7.89; Cu 2.36 0.10 8.53; Cu 2.90 -2.77 -7.89; Cu -0.49 4.02 -7.89; Cu 1.23 -2.14 8.53; Cu 4.03 0.63 -7.89; Cu 2.90 2.89 -7.89; Cu -2.16 2.37 8.53; Cu -3.30 0.11 8.53; Cu -2.16 -3.28 8.53; Cu 0.09 -4.41 8.53; Cu 0.07 0.07 -9.68; Cu -1.04 4.63 8.52; Cu -4.43 -2.14 8.53; Cu -2.17 -1.07 -9.68; Cu -1.05 2.33 -9.67; Cu 1.21 -2.20 -9.68; Cu 2.34 1.20 -9.68; Cu -1.05 -3.33 -9.67; Cu -3.31 1.20 -9.68; Cu 3.48 -1.07 -9.67; Cu 1.21 3.45 -9.68; Cu 0.63 -0.47 10.32; Cu -1.60 0.65 10.32; Cu 1.79 1.80 10.26; Cu -0.48 -2.69 10.32; Cu -0.48 2.96 10.32; Cu -2.71 -1.58 10.32; Cu 2.94 -1.58 10.32; Cu -3.86 1.80 10.26; Cu 5.72 0.07 -9.68; Cu -5.02 -0.47 10.32; Cu 1.78 -0.50 -11.42; Cu -1.60 -5.01 10.32; Cu -0.49 -1.65 -11.48; Cu -1.60 0.66 -11.48; Cu 0.62 1.78 -11.48; Cu 0.11 1.30 12.05; Cu 0.62 -3.88 -11.48; Cu 2.93 -2.76 -11.48; Cu -0.49 4.00 -11.48; Cu 4.05 0.66 -11.47; Cu 2.93 2.89 -11.48; Cu 2.28 0.12 12.05; Cu 1.29 -2.18 12.05; Cu -1.04 -1.03 12.27; Cu -2.19 2.29 12.05; Cu -3.37 0.12 12.05; Cu 1.78 5.16 -11.41; Cu -2.19 -3.36 12.05; Cu 0.11 -4.35 12.05; Cu -4.37 -2.18 12.05; Cu -1.04 4.63 12.27; Cu 0.11 0.01 -13.21; Cu -2.19 -0.98 -13.21; Cu 1.28 -2.16 -13.21; Cu 2.28 1.19 -13.21; Cu -1.05 2.33 -13.43; Cu 3.46 -0.98 -13.21; Cu 1.28 3.49 -13.21; Cu 2.28 -4.47 -13.21; Cu 4.61 2.34 -13.43; Cu 5.76 0.01 -13.21"}, "run_times": ["relaxations with the learned potential PET-MAD, which propose the guest's sites, 4 runs (108 to 150 atoms): 124 to 606 s each on 16 vCPUs (AMD EPYC, Intel Xeon).", "r²SCAN relaxation, 3 runs (108 to 109 atoms): 95 to 154 s each on 8 vCPUs (AMD EPYC).", "r²SCAN single point, with a search for lower electronic states, in the DFT code, 3 runs (108 to 150 atoms): 36 to 88 s each on one H200.", "r²SCAN single point, with a search for lower electronic states, in the DFT code, 2 runs (108 to 109 atoms): 411 to 414 s each on 16 vCPUs (AMD EPYC).", "PBEsol stresses of the perfect crystal, for its lattice, in the DFT code (1 atoms): 4 s on 16 vCPUs (AMD EPYC).", "PBEsol single point, with a search for lower electronic states, in the DFT code, 2 runs (108 to 109 atoms): 22 to 26 s each on one H200.", "RPBE stresses of the perfect crystal, for its lattice, in the DFT code (1 atoms): 5 s on 16 vCPUs (AMD EPYC).", "RPBE single point, with a search for lower electronic states, in the DFT code (109 atoms): 30 s on one H200.", "RPBE single point, with a search for lower electronic states, in the DFT code, 5 runs (108 to 151 atoms): 30 to 46 s each on one H100.", "r²SCAN relaxation, 16 runs (150 to 151 atoms): 151 to 760 s each on 16 vCPUs (AMD EPYC, AMD EPYC 9755, Intel Xeon).", "r²SCAN relaxation, 3 runs (150 to 151 atoms): 11 to 13 s each on one H100.", "r²SCAN single point, with a search for lower electronic states, in the DFT code, 7 runs (151 atoms): 59 to 77 s each on one H100.", "PBEsol single point, with a search for lower electronic states, in the DFT code, 4 runs (150 to 151 atoms): 30 to 47 s each on one H100.", "r²SCAN relaxation (150 atoms): 14 s on one H200."]}